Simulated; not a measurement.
{"series": "Planar faults in rock-salt TiC", "what_changes": "the fault or slip", "about": "These values are gathered from the members' own records, and the series may have further members that aren't given here. A pair of members is compared in the methods that have both. The methods disagree on it if two put it in opposite orders, each by more than any stated margin, and it's otherwise too close to tell if one is within that margin. Signs are counted likewise. A percentage is null where the mean size is within the margin. Agreement between methods doesn't show that they're right.", "quantities": [{"quantity": "the fault's energy, in mJ/m²", "methods_and_checks": ["r²SCAN relaxed a member in the DFT code, with plane waves and PAW, and any other functional is a single point on that structure, scaled to its own volume but for HSE06 and TASK. Boundaries of this sort haven't been checked against measurements."], "members": [{"member": "coherent twin boundary through the anions on (1 1 1)", "r2SCAN": 1702.0, "PBEsol": 1769.0, "RPBE": 1557.0, "LDA": 1860.0}, {"member": "coherent twin boundary through the cations on (1 1 1)", "r2SCAN": 998.0, "PBEsol": 893.0, "RPBE": 870.0, "LDA": 912.0}], "agreement": {"margin": 2.0, "all methods": {"on_each_member's_sign": {"agree": 2, "disagree": 0}, "on_each_pair's_order": {"agree": 1, "disagree": 0}}, "PBEsol against r2SCAN": {"on_each_member's_sign": {"agree": 2, "disagree": 0}, "on_each_pair's_order": {"agree": 1, "disagree": 0}, "mean_difference": -19.0, "mean_absolute_difference_as_percent_of_the_mean_size": 6.4, "mean_absolute_difference_in_changes_between_members_as_percent_of_their_mean_size": 24.4}, "RPBE against r2SCAN": {"on_each_member's_sign": {"agree": 2, "disagree": 0}, "on_each_pair's_order": {"agree": 1, "disagree": 0}, "mean_difference": -136.0, "mean_absolute_difference_as_percent_of_the_mean_size": 10.1, "mean_absolute_difference_in_changes_between_members_as_percent_of_their_mean_size": 2.4}, "LDA against r2SCAN": {"on_each_member's_sign": {"agree": 2, "disagree": 0}, "on_each_pair's_order": {"agree": 1, "disagree": 0}, "mean_difference": 36.0, "mean_absolute_difference_as_percent_of_the_mean_size": 9.0, "mean_absolute_difference_in_changes_between_members_as_percent_of_their_mean_size": 34.7}}}]}